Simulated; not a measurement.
{"formula": "NiSc3I3", "space_group": "P2_1/m", "property": "orbital make-up of the electronic states", "method": {"name": "r²SCAN+rVV10, with Löwdin's projections of the states", "program": "our DFT code", "known_error": "In our tests on 61 crystals, our DFT code and VASP agreed within 0.05 eV on a centre and 1 point on a share nine times in ten, but another choice of orbitals often changes a share by 10 to 60% of itself, and typically moves a centre by 0.1 eV, or by 0.3 for an early metal's d and 0.7 for a metal's p."}, "notes": ["Our DFT code projects the states on free atoms' orbitals, made orthogonal by Löwdin's method, and our own script averages over energy, so counts and shares are approximate.", "A shell's centre is the mean energy of the middle 80% of its filled states, over all its element's atoms, and its marks are the means around their 10% and 90% points. Its count includes its share of the bonds, so a formally empty shell has one too.", "Energies are from the Fermi level, and states are counted down to −12 eV, or −17 for Sc 3d and I 5p. A shell may have gaps between its marks, so its centre is a mean and needn't be a level. Weight in a distant band can pull a mark far out, and the centre too.", "Densities of states are of both spins, and are converged to about 5%, except beside narrow peaks and in dips. Those at the Fermi level are averaged over about 0.1 eV, so beside a steep edge they take in its tail.", "The rest of the states lies in shells that aren't named, such as most elements' outer s, or in no orbital, as between the atoms. Most metals' empty p shells aren't projected on, so their neighbours' counts and shares take in part of that weight.", "The d shell of Sc is wide enough to take in part of the neighbours' states, so its weight in the filled states and at the Fermi level can be too high.", "These states are calculated without spin–orbit coupling, which would split I 5p."], "caution": "The crystal's structure or ground state is in some doubt; see the notes after the results.", "values": {"filled_shells": {"Ni 3d": {"electrons_per_atom": 8.7, "centre_eV": -2.54, "lower_mark_eV": -3.1, "upper_mark_eV": -2.1}, "Sc 3d": {"electrons_per_atom": 1.9, "centre_eV": -2.21, "lower_mark_eV": -5.5, "upper_mark_eV": -0.3}, "I 5p": {"electrons_per_atom": 5.4, "centre_eV": -4.64, "lower_mark_eV": -6.0, "upper_mark_eV": -3.3}}, "states_at_the_fermi_level_per_eV_per_atom": 0.35, "mean_states_per_eV_per_atom_in_ranges_from_the_fermi_level": {"−1.5 to 0 eV": 0.38, "−0.3 to 0 eV": 0.43, "0 to 0.3 eV": 0.59, "0 to 1.5 eV": 0.94}, "shares_at_the_fermi_level_percent": {"Sc 3d": 76, "Ni 3d": 7, "I 5p": 3, "the rest": 14}, "states_at_the_fermi_level_per_eV_per_atom_of_its_element": {"Ni 3d": 0.18, "Sc 3d": 0.63, "I 5p": 0.027}}, "structure": {"cell": {"a": 8.558, "b": 3.938, "c": 11.515, "beta": 86.61}, "sites": [["Ni", "2e", 0.0473, 0.25, 0.4171], ["Sc", "2e", 0.0891, 0.25, 0.1992], ["Sc", "2e", 0.1387, 0.25, 0.6262], ["Sc", "2e", 0.761, 0.25, 0.5926], ["I", "2e", 0.1419, 0.25, 0.8864], ["I", "2e", 0.5901, 0.25, 0.3688], ["I", "2e", 0.6583, 0.25, 0.8516]], "relaxed_in": "r²SCAN+rVV10", "starting_structure": "a guess, made by putting other elements into another crystal's structure, and relaxing or resizing it with learned potentials"}, "ground_state": {"method": "r²SCAN+rVV10", "program": "our DFT code", "energy_above_hull_meV_per_atom": 21, "magnetic_order": "none"}, "notes_on_the_results": {"notes": ["Within 1.5 eV of the Fermi level the density of states, per eV and atom and averaged over about 0.1 eV, is highest (1.49) at +1.15 eV. Within 1.5 eV of the Fermi level it is lowest (0.026) at the lower end of that range.", "The remaining notes are on the crystal's structure and ground state.", "The crystal's relaxation moved far from the starting structure.", "The crystal's strongest bonds, judged by their lengths, formed chains before its relaxation, and now form a three-dimensional network."]}, "run_times": {"this_property": ["Our DFT code, r²SCAN+rVV10 single point with density of states (14 atoms, 108 k-points, 816-point k-mesh for the density of states): 74 s on 16 vCPUs (AMD EPYC)."]}}